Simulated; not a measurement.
{"formula": "Ag2GeP2", "space_group": "I-42d", "property": "Bader charges", "method": {"name": "r²SCAN, with Bader's analysis of the density", "program": "our DFT code", "known_error": "In our tests on over 100 crystals, our DFT code's and VASP's mean charges of an element differed by 0.01 e in the median, and by about 0.3 e at most, in perchlorates, where our DFT code's match a calculation with all the electrons."}, "notes": ["A Bader charge is not an oxidation state: in a salt it's usually smaller, and in an alloy it also counts how the atoms share the space.", "Our own script averages the atoms' charges, and gives any maximum of the density on a bond between two like atoms of a non-metal or metalloid to those atoms.", "Electrons between the atoms, as in an electride, count as an atom's unless the density has a maximum there."], "caution": "The crystal's structure or ground state is in some doubt; see the notes after the results.", "structure": {"cell": {"a": 6.686, "c": 8.605}, "sites": [["Ag", "8d", 0.4436, 0.25, 0.125], ["Ge", "4a", 0, 0, 0], ["P", "8d", 0.819, 0.25, 0.125]], "relaxed_in": "r²SCAN", "starting_structure": "a guess, made by putting other elements into another crystal's structure, and relaxing or resizing it with learned potentials"}, "values": {"mean_charges_e": {"Ag": 0.21, "Ge": 0.79, "P": -0.61}, "mean_basin_volumes_Å3": {"Ag": 20.1, "Ge": 15.2, "P": 20.4}}, "ground_state": {"method": "r²SCAN", "program": "our DFT code", "energy_above_hull_meV_per_atom": 36, "magnetic_order": "none"}, "notes_on_the_results": {"notes": ["The remaining notes are on the crystal's structure and ground state.", "The ground state's bands, in r²SCAN, touch or overlap only slightly, and that functional can close a real gap."]}, "run_times": {"this_property": ["Our DFT code, r²SCAN single point with Bader charges (10 atoms, 8×8×8 k-mesh): 40 s on 4 vCPUs (AMD EPYC)."]}}